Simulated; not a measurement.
{"material": "P2₁3 CoSi(100) on P6₃mc CdS(11-20)", "family": "metals on semiconductors and insulators", "design": {"substrate": "CdS", "film": "CoSi", "fit": 1}, "method": "One abrupt interface between two stoichiometric slabs in vacuum, at 0 K, with the film strained to the substrate. Indices are on the axes of each space group's standard setting. Each crystal was relaxed beforehand in r²SCAN+rVV10 in VASP. The learned potential PET-MAD ranked its faces and endings, and with D3 chose the arrangement, and but for magnetic metals and some other magnets set the film's thinning and inner displacements and each slab's far face, which DFT holds as they are. r²SCAN+rVV10 in our DFT code (PAW, 480 eV, dipole correction) relaxed up to 6 Å on each side of the interface, and the same atoms of each slab alone, for up to three pairs of endings. The values are those of the pair with the highest work of separation less the cost of its two cuts, which is the potential's less what the bare slabs gain in DFT. Band edges are those of the unstrained bulk crystals in HSE06, plus any spin–orbit shift from r²SCAN in VASP, lined up by the atoms' potentials in each slab's middle, and followed to the interface along any field there.", "check_against_measurements": {"summary": "The barriers were compared with published measurements on 249 pairs, whatever face was measured and with a pair's two barriers related by its measured gap, and were 0.45 eV off for electrons and 0.53 for holes (root mean square), with the largest misses on wide gaps. Their differences between two substrates under one metal beat predicting none, though for electrons only narrowly without the gaps of over 5 eV, but those between two metals on one substrate didn't: they were 0.44 eV off against 0.38, though 70% of those measured at 0.2 eV or more had the right sign. The works were compared with those of 62 pairs, mostly from liquid drops on ceramics or glass and then raised by 28% (the median by which the solid metals' calculated surface energies exceed their liquids' measured surface tensions), and were 0.76 J/m² too high on average, most of all on nitrides, SiC and diamond, and their differences were worse than predicting none (1.04 against 0.54 J/m²). The dipole is unchecked. Where two metals' barriers were calculated to differ by 0.65 eV or more, the measured difference was typically a third of that, so a ranking of metals is the calculation's, and may not hold in real contacts. The 25 electron barriers that were calculated at 0.6 eV or less, with 1.5 eV or more for holes, were 0.5 eV too low on average. About a fifth of the library was added after this comparison: most of its magnets, ordered alloys and semimetals, every crystal of over 24 atoms, and those with Pr, Nd or a noble gas. Eleven electron barriers with those metals, seven of them Cr's, were then 0.77 eV off, or 0.43 without Cr on BN, which was 2.2 eV too low. Three more were stopped unfinished.", "properties": {"electron barrier": {"bar": "missed, with an error in a change of substrate of 0.63 eV, against a bar of 0.40 and 1.31 for predicting no change", "least_change_taken_as_resolved": "0.65 eV"}, "hole barrier": {"bar": "missed, with an error in a change of substrate of 0.80 eV, against a bar of 0.40 and 1.71 for predicting no change", "least_change_taken_as_resolved": "0.8 eV"}}, "failed": {"a barrier's change between two metals on one substrate": "an error of 0.44 eV, against a bar of 0.40 and 0.38 for predicting no change", "work of separation": "an error in a change of 1.04 J/m², against a bar of 0.45 and 0.54 for predicting no change"}}, "known_limit": "Against measurements of liquid metals on crystals with a gap, this method's works of separation did worse than predicting no change. They are those of ideal, clean faces, and can be many times the measured ones, above all on diamond, SiC and nitrides.", "warnings": ["Nothing tests how far the two crystals would react in time, or whether this interface could be grown. Other faces, endings or oxygen contents can give very different values."], "caution": "Some of these results are doubtful; see the notes after them.", "substrate": {"formula": "CdS", "space_group": "P6_3mc", "lattice_lengths_A": [4.149, 4.149, 6.761], "face": "(11-20)", "cells_in_the_ending": 1, "outer_planes_before_relaxing": "Cd₂S₂, Cd₂S₂ at 2.1 Å", "on_the_relaxed_bare_face": "each element's outermost atom lies at a depth of 0.0 Å for S and 0.6 Å for Cd", "hse06_gap_eV": 2.19, "r2scan_rvv10_gap_without_spin_orbit_coupling_eV": 1.59, "spin_orbit_coupling_included": true, "bare_ionisation_energy_eV": 6.67, "bare_electron_affinity_eV": 4.48}, "film": {"formula": "CoSi", "space_group": "P2_13", "lattice_lengths_A": [4.376, 4.376, 4.376], "face": "(100)", "cells_in_the_ending": 1, "outer_planes_before_relaxing": "CoSi, CoSi at 0.9 Å, CoSi at 2.2 Å", "on_the_relaxed_bare_face": "each element's outermost atom lies at a depth of 0.0 Å for Si and 0.0 Å for Co", "note": "The lattice lengths are the unstrained crystal's, and the bare levels the strained film's.", "bare_work_function_eV": 4.53}, "fit": "5 cells of CoSi(100) on 2 of CdS(11-20), with [012] along [1-101], in 97.2 Å² and 192 atoms; the film is strained by +3.9% and −2.3% in the plane and −0.3% along its normal", "values": {"electron_barrier_eV": 0.3, "hole_barrier_eV": 1.89, "work_of_separation_J_per_m2": 1.09, "shortest_distance_across_A": 2.23, "interface_dipole_eV": -0.25}, "standard_errors": {"electron_barrier_eV": 0.2, "hole_barrier_eV": 0.2, "interface_dipole_eV": 0.2}, "definitions": {"electron_barrier_eV": "The substrate's conduction edge less the Fermi level.", "hole_barrier_eV": "The Fermi level less the substrate's valence edge.", "work_of_separation_J_per_m2": "The energy to part the interface into two relaxed slabs, with the film still strained.", "shortest_distance_across_A": "The shortest distance between an atom of the substrate and one of the film.", "interface_dipole_eV": "How far joining raises the film's levels against the substrate's, from where a common vacuum level puts them.", "standard_errors": "Rough allowances for tied endings, a field in a slab, charge in r²SCAN's bands or a semimetal's gap on the k-mesh. They aren't statistical, and leave out the method's own error."}, "search": ["the learned potential PET-MAD, with D3's dispersion, relaxed 32 placings, and has a work of separation of 1.21 J/m² for this one", "CdS ends, before relaxing and in one cell of its face, in Cd₂S₂, Cd₂S₂ at 2.1 Å", "CoSi ends, before relaxing and in one cell of its face, in CoSi, CoSi at 0.9 Å, CoSi at 2.2 Å", "CoSi is chiral, and the search may have laid it in either hand"], "other_endings": [], "bonding": "shortest distance across 2.23 Å (Si–S, the film's atom first); contacts within 1.17 times their covalent radii and 0.7 Å of both atoms' shortest: Si–S 2.1 per nm² at 2.23–2.28 Å, Co–S 4.1 per nm² at 2.26–2.40 Å, Co–Cd 5.1 per nm² at 2.49–2.84 Å, Si–Cd 4.1 per nm² at 2.67–2.96 Å", "structure": {"cell_A": [[6.761, 7.187, 0.0], [-6.761, 7.187, 0.0], [0.0, 0.0, 44.8]], "symbols": "Cd Cd S S Cd Cd S S Cd Cd S S Cd Cd S S Cd Cd S S Cd Cd S S Cd Cd S S Cd Cd S S Cd Cd S S Cd Cd S S Cd Cd S S Cd Cd S S Cd Cd S S Cd Cd S S Cd Cd S S Cd Cd S S Cd Cd S S Cd Cd S S Co Si Si Co Co Si Si Co Co Si Si Co Co Si Si Co Co Si Si Co Co Si Si Co Co Si Si Co Co Si Si Co Co Si Si Co Co Si Si Co Co Si Si Co Co Si Si Co Co Si Si Co Co Si Si Co Co Si Si Co Co Si Si Co Co Si Si Co Co Si Si Co Co Si Si Co Co Si Si Co Co Si Si Co Co Si Si Co Co Si Si Co Co Si Si Co Co Si Si Co Co Si Si Co Co Si Si Co Co Si Si Co Co Si Si Co Co Si Si Co", "substrate_atoms": 72, "positions_from_the_learned_potential_A": [[-0.33, 4.38, 7.83], [-3.71, 9.99, 7.83], [4.12, 4.92, 7.22], [0.74, 2.27, 7.21], [-0.01, 1.17, 9.34], [3.37, 6.02, 9.34], [-2.57, 8.43, 9.44], [0.81, 5.95, 9.44], [-0.02, 4.77, 11.53], [-3.4, 9.6, 11.53], [4.19, 4.81, 11.46], [0.81, 2.37, 11.46], [0.0, 1.2, 13.55], [3.38, 5.99, 13.55], [-2.54, 8.38, 13.55], [0.84, 5.99, 13.55], [0.0, 4.79, 15.63], [-3.38, 9.58, 15.63], [4.22, 4.79, 15.63], [0.84, 2.4, 15.63], [0.0, 1.2, 17.7], [3.38, 5.99, 17.7], [-2.54, 8.38, 17.7], [0.84, 5.99, 17.7], [-0.01, 4.8, 19.76], [-3.33, 9.62, 19.73], [4.21, 4.82, 19.78], [0.88, 2.43, 19.73], [-0.06, 1.12, 21.65], [3.38, 5.94, 21.91], [-2.57, 8.41, 21.82], [0.87, 6.04, 21.79], [0.37, 5.06, 24.01], [-3.9, 9.55, 23.59], [-2.53, 11.67, 23.77], [0.36, 2.51, 23.75], [-0.33, 11.57, 7.83], [3.05, 9.99, 7.83], [-2.64, 4.92, 7.22], [0.74, 9.46, 7.21], [-0.01, 8.35, 9.34], [-3.39, 6.02, 9.34], [4.19, 8.43, 9.44], [0.81, 13.13, 9.44], [-0.02, 11.95, 11.53], [3.36, 9.6, 11.53], [-2.57, 4.81, 11.46], [0.81, 9.56, 11.46], [0.0, 8.38, 13.55], [-3.38, 5.99, 13.55], [4.22, 8.38, 13.55], [0.84, 13.18, 13.55], [0.0, 11.98, 15.63], [3.38, 9.58, 15.63], [-2.54, 4.79, 15.63], [0.84, 9.58, 15.63], [0.0, 8.38, 17.7], [-3.38, 5.99, 17.7], [4.22, 8.38, 17.7], [0.84, 13.18, 17.7], [-0.02, 11.89, 19.68], [3.3, 9.58, 19.74], [-2.55, 4.76, 19.8], [0.77, 9.52, 19.87], [-0.04, 8.39, 22.04], [-3.37, 6.02, 21.81], [4.19, 8.33, 21.78], [0.87, 13.16, 21.71], [-0.08, 12.29, 23.81], [4.07, 9.13, 24.11], [-2.15, 5.58, 24.04], [1.36, 9.26, 24.02], [-3.61, 5.12, 37.52], [3.07, 9.89, 37.59], [1.1, 11.62, 36.91], [-1.7, 3.4, 36.7], [2.72, 10.76, 35.44], [4.23, 8.84, 35.46], [-1.95, 4.26, 34.63], [2.24, 8.2, 34.55], [-3.58, 5.13, 33.31], [3.03, 9.93, 33.28], [1.09, 11.64, 32.46], [-1.74, 3.39, 32.41], [2.71, 10.77, 31.14], [4.22, 8.84, 31.11], [-1.94, 4.25, 30.28], [2.22, 8.19, 30.23], [-3.56, 5.13, 29.02], [3.03, 9.93, 28.94], [1.08, 11.64, 28.17], [-1.73, 3.36, 28.06], [2.73, 10.8, 26.88], [4.21, 8.81, 26.74], [-2.04, 4.31, 25.89], [2.18, 8.19, 25.94], [-0.91, 10.86, 37.52], [-0.98, 8.45, 37.59], [-2.95, 10.18, 36.91], [1.01, 9.15, 36.7], [-1.34, 9.32, 35.44], [0.17, 7.4, 35.46], [0.75, 10.01, 34.63], [-1.82, 6.76, 34.55], [-0.87, 10.87, 33.31], [-1.03, 8.5, 33.28], [-2.97, 10.2, 32.46], [0.97, 9.13, 32.41], [-1.34, 9.33, 31.14], [0.16, 7.4, 31.11], [0.75, 10.0, 30.28], [-1.82, 6.76, 30.23], [-0.88, 10.87, 29.01], [-1.02, 8.49, 28.94], [-2.98, 10.24, 28.08], [0.96, 9.16, 28.07], [-1.31, 9.36, 26.86], [0.12, 7.44, 26.67], [0.7, 10.22, 25.91], [-1.95, 6.79, 25.94], [4.5, 7.99, 37.52], [4.43, 5.57, 37.59], [2.45, 7.31, 36.91], [-0.34, 13.46, 36.7], [4.07, 6.45, 35.44], [-1.18, 11.71, 35.46], [6.16, 7.14, 34.63], [3.59, 3.89, 34.55], [4.54, 8.0, 33.31], [4.38, 5.62, 33.28], [2.44, 7.33, 32.46], [-0.38, 13.45, 32.41], [4.06, 6.46, 31.14], [-1.19, 11.71, 31.11], [6.16, 7.14, 30.3], [3.57, 3.89, 30.23], [4.53, 8.0, 29.01], [4.36, 5.62, 28.95], [2.41, 7.35, 28.09], [-0.41, 13.48, 28.15], [4.09, 6.47, 26.88], [-1.21, 11.73, 26.73], [6.17, 7.15, 25.98], [3.52, 3.97, 25.9], [0.44, 6.55, 37.52], [0.37, 4.14, 37.59], [-1.6, 5.87, 36.91], [2.36, 4.83, 36.7], [0.01, 5.01, 35.44], [1.52, 3.09, 35.46], [2.1, 5.7, 34.63], [-0.47, 2.45, 34.55], [0.48, 6.56, 33.31], [0.32, 4.18, 33.28], [-1.62, 5.89, 32.46], [2.32, 4.82, 32.41], [0.01, 5.02, 31.14], [1.52, 3.09, 31.11], [2.1, 5.69, 30.28], [-0.48, 2.45, 30.23], [0.47, 6.55, 28.98], [0.31, 4.18, 28.91], [-1.63, 5.9, 28.07], [2.3, 4.84, 28.06], [0.01, 5.03, 26.78], [1.51, 3.09, 26.68], [2.09, 5.84, 25.94], [-0.54, 2.4, 25.84], [1.79, 2.24, 37.52], [-5.04, 7.01, 37.59], [-0.25, 1.56, 36.91], [-3.05, 7.71, 36.7], [-5.4, 7.88, 35.44], [-3.88, 5.96, 35.46], [-3.3, 8.58, 34.63], [0.88, 12.51, 34.55], [1.83, 2.25, 33.31], [-5.08, 7.06, 33.28], [-0.26, 1.58, 32.46], [-3.09, 7.7, 32.41], [-5.4, 7.89, 31.14], [-3.89, 5.96, 31.11], [-3.3, 8.57, 30.29], [0.87, 12.51, 30.26], [1.83, 2.26, 28.99], [-5.09, 7.05, 28.96], [-0.28, 1.58, 28.09], [-3.08, 7.72, 28.11], [-5.38, 7.89, 26.88], [-3.91, 5.97, 26.72], [-3.31, 8.65, 26.02], [0.81, 12.53, 26.12]], "relaxed_positions_A": [[-0.33, 4.38, 7.83], [-3.71, 9.99, 7.83], [4.12, 4.92, 7.22], [0.74, 2.27, 7.21], [-0.01, 1.17, 9.34], [3.37, 6.02, 9.34], [-2.57, 8.43, 9.44], [0.81, 5.95, 9.44], [-0.02, 4.77, 11.53], [-3.4, 9.6, 11.53], [4.19, 4.81, 11.46], [0.81, 2.37, 11.46], [0.0, 1.2, 13.55], [3.38, 5.99, 13.55], [-2.54, 8.38, 13.55], [0.84, 5.99, 13.55], [0.0, 4.79, 15.63], [-3.38, 9.58, 15.63], [4.22, 4.79, 15.63], [0.84, 2.4, 15.63], [0.0, 1.2, 17.7], [3.38, 5.99, 17.7], [-2.54, 8.38, 17.7], [0.84, 5.99, 17.7], [-0.02, 4.8, 19.78], [-3.35, 9.64, 19.73], [4.21, 4.83, 19.78], [0.88, 2.44, 19.71], [-0.08, 1.15, 21.63], [3.36, 5.99, 21.91], [-2.58, 8.41, 21.8], [0.86, 6.05, 21.78], [0.36, 5.04, 24.03], [-3.85, 9.58, 23.61], [-2.51, 11.72, 23.75], [0.37, 2.49, 23.73], [-0.33, 11.57, 7.83], [3.05, 9.99, 7.83], [-2.64, 4.92, 7.22], [0.74, 9.46, 7.21], [-0.01, 8.35, 9.34], [-3.39, 6.02, 9.34], [4.19, 8.43, 9.44], [0.81, 13.13, 9.44], [-0.02, 11.95, 11.53], [3.36, 9.6, 11.53], [-2.57, 4.81, 11.46], [0.81, 9.56, 11.46], [0.0, 8.38, 13.55], [-3.38, 5.99, 13.55], [4.22, 8.38, 13.55], [0.84, 13.18, 13.55], [0.0, 11.98, 15.63], [3.38, 9.58, 15.63], [-2.54, 4.79, 15.63], [0.84, 9.58, 15.63], [0.0, 8.38, 17.7], [-3.38, 5.99, 17.7], [4.22, 8.38, 17.7], [0.84, 13.18, 17.7], [-0.04, 11.88, 19.68], [3.29, 9.58, 19.75], [-2.55, 4.76, 19.79], [0.77, 9.51, 19.85], [-0.06, 8.4, 22.03], [-3.38, 6.01, 21.82], [4.18, 8.37, 21.8], [0.87, 13.19, 21.64], [-0.0, 12.34, 23.8], [4.01, 9.26, 24.14], [-2.17, 5.59, 24.04], [1.3, 9.27, 24.0], [-3.6, 5.1, 37.57], [3.09, 9.87, 37.63], [1.12, 11.61, 36.96], [-1.68, 3.38, 36.75], [2.73, 10.75, 35.48], [4.25, 8.82, 35.51], [-1.94, 4.25, 34.68], [2.25, 8.19, 34.6], [-3.56, 5.11, 33.36], [3.04, 9.92, 33.33], [1.11, 11.63, 32.51], [-1.72, 3.37, 32.45], [2.73, 10.76, 31.19], [4.24, 8.83, 31.16], [-1.93, 4.24, 30.33], [2.23, 8.18, 30.27], [-3.54, 5.11, 29.03], [3.04, 9.92, 28.97], [1.09, 11.65, 28.19], [-1.72, 3.38, 28.07], [2.74, 10.79, 26.88], [4.2, 8.8, 26.79], [-2.02, 4.31, 25.93], [2.18, 8.21, 25.97], [-0.89, 10.85, 37.57], [-0.97, 8.44, 37.63], [-2.94, 10.17, 36.96], [1.02, 9.13, 36.75], [-1.32, 9.31, 35.48], [0.19, 7.39, 35.51], [0.77, 10.0, 34.68], [-1.8, 6.75, 34.6], [-0.86, 10.86, 33.36], [-1.01, 8.48, 33.33], [-2.95, 10.19, 32.51], [0.99, 9.12, 32.45], [-1.33, 9.32, 31.19], [0.18, 7.39, 31.16], [0.77, 9.99, 30.33], [-1.81, 6.73, 30.27], [-0.87, 10.85, 29.02], [-1.01, 8.48, 28.98], [-2.97, 10.22, 28.11], [0.97, 9.17, 28.07], [-1.29, 9.35, 26.87], [0.12, 7.42, 26.73], [0.71, 10.23, 25.92], [-1.95, 6.79, 25.95], [4.51, 7.98, 37.57], [4.44, 5.56, 37.63], [2.47, 7.3, 36.96], [-0.33, 13.45, 36.75], [4.08, 6.43, 35.48], [-1.16, 11.7, 35.51], [6.18, 7.13, 34.68], [3.6, 3.87, 34.6], [4.55, 7.99, 33.36], [4.4, 5.61, 33.33], [2.46, 7.32, 32.51], [-0.37, 13.43, 32.45], [4.08, 6.45, 31.19], [-1.17, 11.7, 31.16], [6.18, 7.13, 30.35], [3.58, 3.86, 30.27], [4.54, 7.98, 29.03], [4.38, 5.6, 28.99], [2.42, 7.34, 28.12], [-0.4, 13.49, 28.18], [4.12, 6.47, 26.9], [-1.21, 11.71, 26.76], [6.18, 7.17, 26.01], [3.51, 3.98, 25.89], [0.46, 6.54, 37.57], [0.39, 4.12, 37.63], [-1.59, 5.86, 36.96], [2.38, 4.82, 36.75], [0.03, 5.0, 35.48], [1.54, 3.07, 35.51], [2.12, 5.69, 34.68], [-0.45, 2.44, 34.6], [0.5, 6.55, 33.36], [0.34, 4.17, 33.33], [-1.6, 5.88, 32.51], [2.34, 4.81, 32.45], [0.02, 5.01, 31.19], [1.53, 3.08, 31.16], [2.12, 5.68, 30.32], [-0.47, 2.44, 30.27], [0.49, 6.54, 29.0], [0.33, 4.17, 28.94], [-1.61, 5.88, 28.11], [2.32, 4.84, 28.07], [0.02, 5.03, 26.78], [1.5, 3.07, 26.72], [2.1, 5.85, 25.97], [-0.55, 2.39, 25.85], [1.81, 2.23, 37.57], [-5.02, 7.0, 37.63], [-0.23, 1.55, 36.96], [-3.03, 7.7, 36.75], [-5.38, 7.87, 35.48], [-3.87, 5.95, 35.51], [-3.29, 8.56, 34.68], [0.9, 12.5, 34.6], [1.85, 2.24, 33.36], [-5.07, 7.05, 33.33], [-0.25, 1.57, 32.51], [-3.07, 7.68, 32.45], [-5.38, 7.88, 31.19], [-3.88, 5.95, 31.16], [-3.29, 8.56, 30.33], [0.88, 12.48, 30.3], [1.85, 2.24, 29.0], [-5.07, 7.04, 28.99], [-0.27, 1.57, 28.13], [-3.06, 7.71, 28.13], [-5.36, 7.89, 26.9], [-3.91, 5.96, 26.75], [-3.3, 8.65, 26.05], [0.8, 12.56, 26.14]], "largest_force_eV_per_A": 0.02}, "notes_on_the_results": {"warnings": ["The Fermi level has reached r²SCAN's own conduction band, whose carriers hold it back, so the barriers are less sure. The edges are read just behind the relaxed atoms."]}, "run_times": ["structure search with the learned potential PET-MAD and D3 (192 atoms): 265 s on 16 vCPUs (Intel Xeon).", "r²SCAN+rVV10 potentials and edges of a bulk crystal in our DFT code (4 atoms): 5 s on 16 vCPUs (Intel Xeon).", "HSE06 band edges of a bulk crystal in our DFT code (4 atoms): 23 s on 16 vCPUs (Intel Xeon).", "r²SCAN+rVV10 relaxation of a slab in our DFT code, 3 runs (72 to 192 atoms): 56 to 485 s each on 16 vCPUs (AMD EPYC, Intel Xeon).", "r²SCAN+rVV10 single point of a slab in our DFT code (192 atoms): 506 s on 60 vCPUs (Intel Xeon).", "r²SCAN+rVV10 single point of a slab in our DFT code, 2 runs (72 to 120 atoms): 64 to 163 s each on 16 vCPUs (AMD EPYC)."]}